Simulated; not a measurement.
{"subject": "Segregation of Sn to the (10-12)[1-210] symmetric tilt boundary of Ru (hcp)", "series": ["Guests at the (10-12)[1-210] symmetric tilt boundary of Ru (hcp), in which the guest changes", "Sn at the grain boundaries of Ru (hcp), in which the boundary changes", "Sn at the (10-12)[1-210] symmetric tilt boundary of hcp metals, in which the host changes"], "method": "Plane-wave PAW r²SCAN, at a cutoff of 450 eV, with no spin–orbit coupling, zero-point energy or entropy. The periodic cell has 128 sites and one guest for every 0.69 nm² of the boundary, 8.3 Å from its images. Its size is fixed, and its second boundary, whose atoms are held, is 12.7 Å away. The learned potential PET-MAD proposed forms at the boundary from 21 starts. r²SCAN relaxed 6 of those forms, mostly the likeliest to be lowest. The perfect crystal, in a cell of 96 sites, was searched likewise. The starts had the guest both on sites and in holes, and an atom that it replaces goes to the perfect crystal. A guest beside a vacancy wasn't tried, and a large one may lie lower there. Relaxations ran to 0.015 eV/Å, looser than the program's default, on 6 k-points with a Gaussian smearing of 0.25 eV. Each energy is a single point on 36 k-points, at a smearing of 0.15 eV, with a search for lower electronic states, extrapolated to no smearing. In those the program solves a few k-points and interpolates to the rest, which isn't its default, and the search's trials take a coarser mesh. The other cells' meshes are about as dense. The other methods are such single points on r²SCAN's lowest structures, scaled to their own volume of Ru: PBEsol (360 eV, lengths × 0.9954) and RPBE (360 eV, lengths × 1.0116). Neighbours are an element's atoms up to 1.25 times as far as its nearest. A segregation energy is a form's energy less that of the guest's lowest form in the perfect crystal, so a negative one means that the boundary binds it. Whether the guest would dissolve or precipitate isn't tested.", "known_errors": "In our tests on 14 cases in metals, twice the area moved the lowest segregation energy by 0.04 eV on average (6% of the mean size, and at most 0.20 eV), and the change in the work of separation by 0.05 eV on average (5% of the mean size, and at most 0.39 eV). Harder searches on other potentials found a form over 0.05 eV lower, in the bulk or at the boundary, in none of 40 random cases, and on the faces in 1 of 40.", "lab_check": "This sort missed its lab check, of segregation energies in metals. Differences between guests' enthalpies in one metal were off by 0.43 eV, or 139% of their measured size. The median of three of our higher-energy boundaries stood for a polycrystal. Ours is the lowest site's energy at 0 K, while a measurement is made hot, and averages over many sites.", "clean_boundary": {"method": "r²SCAN", "crystal": "hcp", "disorientation_deg": 84.59, "energy_J_m2": 0.97, "excess_volume_A": 0.09, "work_of_separation_J_m2": 5.69, "roomiest_hole_radius_A": 1.89, "roomiest_hole_radius_in_the_bulk_A": 1.89, "repeat_in_coincidence_cells": 1, "found_by": "A search of 2,447 trials on interatomic potentials, ranked by the learned PET-MAD, varied the grains' slide, the boundary's number of atoms and its repeat, at the crystal's composition. r²SCAN relaxed the lowest candidates, and this is the lowest of those that ended soundly, or the simplest that ties with it."}, "in_the_perfect_crystal": [{"form": "in place of Ru", "r²SCAN": {"site_without_the_guest": {"neighbours": "12 Ru at a mean 2.67 Å", "Voronoi_volume_A3": 13.5}, "guest_to_neighbours_A": {"Ru": [2.72, 2.72, 2.72, 2.72, 2.72, 2.72, 2.76, 2.76, 2.76, 2.76, 2.76, 2.77]}, "guest_Voronoi_volume_A3": 14.5, "largest_move_of_the_host_A": 0.08, "guest_Bader_charge_e": 0.64}}], "at_the_boundary": [{"form": "in place of Ru, on the plane (the roomiest site)", "such_places_per_nm2": 5.84, "r²SCAN": {"site_without_the_guest": {"neighbours": "13 Ru at a mean 2.79 Å", "Voronoi_volume_A3": 14.8}, "guest_to_neighbours_A": {"Ru": [2.65, 2.73, 2.73, 2.78, 2.78, 2.78, 2.78, 2.98, 2.98, 2.98, 2.99, 3.0, 3.0]}, "guest_Voronoi_volume_A3": 15.9, "largest_move_of_the_host_A": 0.13, "guest_Bader_charge_e": 0.61, "segregation_energy_eV": -0.5}}, {"form": "in place of Ru, 1.3 Å from the plane", "such_places_per_nm2": 11.68, "r²SCAN": {"site_without_the_guest": {"neighbours": "12 Ru at a mean 2.68 Å", "Voronoi_volume_A3": 13.6}, "guest_to_neighbours_A": {"Ru": [2.68, 2.68, 2.72, 2.72, 2.74, 2.76, 2.76, 2.77, 2.77, 2.8, 2.8, 2.94]}, "guest_Voronoi_volume_A3": 14.9, "largest_move_of_the_host_A": 0.18, "guest_Bader_charge_e": 0.61, "segregation_energy_eV": -0.26}}, {"form": "in place of Ru, 2.9 Å from the plane", "such_places_per_nm2": 11.68, "r²SCAN": {"site_without_the_guest": {"neighbours": "12 Ru at a mean 2.68 Å", "Voronoi_volume_A3": 13.6}, "guest_to_neighbours_A": {"Ru": [2.65, 2.66, 2.7, 2.7, 2.71, 2.73, 2.73, 2.77, 2.77, 2.81, 2.81, 3.07]}, "guest_Voronoi_volume_A3": 14.7, "largest_move_of_the_host_A": 0.16, "guest_Bader_charge_e": 0.61, "segregation_energy_eV": -0.23}}, {"form": "in place of Ru, 3.4 Å from the plane", "such_places_per_nm2": 11.68, "r²SCAN": {"site_without_the_guest": {"neighbours": "12 Ru at a mean 2.68 Å", "Voronoi_volume_A3": 13.6}, "guest_to_neighbours_A": {"Ru": [2.69, 2.74, 2.74, 2.75, 2.75, 2.75, 2.75, 2.75, 2.78, 2.78, 2.79, 2.79]}, "guest_Voronoi_volume_A3": 14.8, "largest_move_of_the_host_A": 0.12, "guest_Bader_charge_e": 0.64, "segregation_energy_eV": -0.18}}, {"form": "in place of Ru, 1.9 Å from the plane", "such_places_per_nm2": 11.68, "r²SCAN": {"site_without_the_guest": {"neighbours": "12 Ru at a mean 2.69 Å", "Voronoi_volume_A3": 13.6}, "guest_to_neighbours_A": {"Ru": [2.61, 2.61, 2.65, 2.65, 2.68, 2.75, 2.75, 2.78, 2.78, 2.96, 2.99, 2.99]}, "guest_Voronoi_volume_A3": 14.8, "largest_move_of_the_host_A": 0.13, "guest_Bader_charge_e": 0.61, "segregation_energy_eV": -0.12}}, {"form": "in place of Ru, on the plane (the tightest site)", "such_places_per_nm2": 5.84, "r²SCAN": {"site_without_the_guest": {"neighbours": "11 Ru at a mean 2.61 Å", "Voronoi_volume_A3": 12.9}, "guest_to_neighbours_A": {"Ru": [2.61, 2.61, 2.61, 2.61, 2.68, 2.68, 2.68, 2.68, 2.72, 2.79, 2.79]}, "guest_Voronoi_volume_A3": 14.0, "largest_move_of_the_host_A": 0.09, "guest_Bader_charge_e": 0.62, "segregation_energy_eV": -0.12}}], "lowest_form": {"segregation_energy_eV": {"r²SCAN": -0.5, "PBEsol": -0.55, "RPBE": -0.5}, "agreement": "The methods agree on the sign. In r²SCAN, PBEsol and RPBE the boundary binds the guest. They span 0.05 eV, or 9% of the largest."}, "cohesion": {"method": "The cell is parted at the weakest cut that was found for the clean boundary (others may be as weak) by 13 Å of vacuum, with a dipole correction, and relaxed. The change in the work of separation is the guest's energy on the faces less that in its lowest form at the boundary (Rice and Wang's measure), so a positive one strengthens it and a negative one embrittles it. This is ideal brittle parting, with no plasticity, and it matters only as far as the guest gathers there. r²SCAN relaxed 4 of the potential's forms on the faces.", "lab_check": "This sort passed its lab check, of the sign of a guest's effect on cohesion in metals. Most of those measurements are loose, and the size of the change is unchecked.", "with_the_guest_in_its_lowest_form_on_or_just_under_either_face": {"form": "added, 0.8 Å beyond the outermost plane of a face", "r²SCAN": {"guest_to_neighbours_A": {"Ru": [2.76, 2.76, 2.77, 2.79, 2.8]}, "largest_move_of_the_host_A": 0.06, "guest_Bader_charge_e": 0.3, "change_in_work_function_eV": -0.05, "segregation_energy_eV": -2.94}, "change_in_work_of_separation_eV_per_guest": {"r²SCAN": -2.44, "PBEsol": -2.47, "RPBE": -2.26}, "at_this_coverage": {"r²SCAN": {"J_m2": -0.57, "percent_of_the_clean_work": -10.0}}, "agreement": "The methods agree on the sign. In r²SCAN, PBEsol and RPBE it lowers the work of separation of the boundary. They span 0.21 eV, or 9% of the largest."}, "with_the_guest_left_where_that_cut_finds_it": {"form": "in place of Ru, 1.0 Å beneath the outermost plane of a face, though open to the vacuum", "r²SCAN": {"site_without_the_guest": {"neighbours": "10 Ru at a mean 2.66 Å", "Voronoi_volume_A3": 17.3}, "guest_off_that_site_A": 0.46, "guest_to_neighbours_A": {"Ru": [2.6, 2.68, 2.68, 2.77, 2.77, 2.89, 2.89, 2.98, 2.98, 3.07]}, "largest_move_of_the_host_A": 0.17, "guest_Bader_charge_e": 0.54, "change_in_work_function_eV": -0.04, "segregation_energy_eV": -1.45}, "change_in_work_of_separation_eV_per_guest": {"r²SCAN": -0.95, "PBEsol": -0.95, "RPBE": -0.87}, "at_this_coverage": {"r²SCAN": {"J_m2": -0.22, "percent_of_the_clean_work": -3.9}}, "agreement": "The methods agree on the sign. In r²SCAN, PBEsol and RPBE it lowers the work of this parting, which isn't the easiest. They span 0.08 eV, or 8% of the largest."}}, "structure": {"about": "The lowest form at the boundary, relaxed in r²SCAN, in Å, from the guest outwards. The boundary is normal to z.", "cell": [[5.408, 6.333, 0.0], [-5.408, 6.333, 0.0], [0.0, 0.0, 25.388]], "atoms": "Sn 0.00 0.00 0.00; Ru 0.00 -2.65 0.00; Ru -2.73 -0.05 0.00; Ru 2.73 -0.05 -0.01; Ru -1.38 1.96 1.40; Ru 1.38 1.96 1.40; Ru 1.38 1.96 -1.40; Ru -1.38 1.96 -1.40; Ru -1.37 -1.76 1.98; Ru 1.37 -1.76 -1.99; Ru 1.37 -1.76 1.99; Ru -1.37 -1.76 -1.99; Ru 0.00 0.27 -2.99; Ru 0.00 0.27 2.99; Ru 0.00 3.73 0.00; Ru -2.70 -2.62 0.00; Ru 2.70 -2.62 0.00; Ru 2.70 0.26 -2.94; Ru 2.70 0.26 2.94; Ru -2.70 0.26 2.94; Ru -2.70 0.26 -2.94; Ru 0.00 2.83 3.46; Ru 0.00 2.83 -3.47; Ru 1.36 -4.48 -1.32; Ru -1.37 -4.48 -1.32; Ru 1.36 -4.48 1.31; Ru -1.37 -4.48 1.31; Ru 0.00 -3.49 3.45; Ru 0.00 -3.49 -3.46; Ru -1.35 -1.49 4.56; Ru 1.35 -1.49 4.56; Ru -1.35 -1.49 -4.56; Ru 1.35 -1.49 -4.56; Ru 1.36 4.61 -1.95; Ru 1.36 4.61 1.95; Ru -1.36 4.61 -1.96; Ru -1.36 4.61 1.95; Ru 2.72 2.85 3.46; Ru -2.72 2.85 3.46; Ru 2.72 2.85 -3.46; Ru -2.72 2.85 -3.46; Ru 1.35 1.10 5.06; Ru -1.36 1.10 5.06; Ru 1.35 1.10 -5.06; Ru -1.36 1.10 -5.06; Ru 4.06 -1.49 4.54; Ru -4.06 -1.49 4.54; Ru 4.06 -1.49 -4.54; Ru -4.06 -1.49 -4.54; Ru 0.00 6.31 0.00; Ru 4.06 1.09 -5.04; Ru 4.06 1.10 5.04; Ru -4.06 1.09 5.04; Ru -4.06 1.09 -5.04; Ru 0.00 -0.62 6.63; Ru 0.00 -0.63 -6.64; Ru 0.00 -6.07 2.93; Ru 0.00 -6.07 -2.93; Ru 0.00 3.11 6.09; Ru 0.00 3.11 -6.09; Ru 0.00 -3.23 6.08; Ru 0.00 -3.23 -6.09; Ru 2.71 -0.62 6.63; Ru -2.71 -0.62 6.63; Ru 2.71 -0.63 -6.63; Ru -2.71 -0.62 -6.63; Ru 2.70 3.10 -6.08; Ru 2.70 3.10 6.08; Ru -2.70 3.10 6.08; Ru -2.70 3.10 -6.08; Ru 1.35 1.39 7.68; Ru -1.35 1.39 7.68; Ru 1.35 1.39 -7.69; Ru -1.35 1.39 -7.69; Ru -1.35 -2.35 8.17; Ru 1.35 -2.35 8.17; Ru 1.35 -2.35 -8.17; Ru -1.35 -2.35 -8.17; Ru 0.00 5.70 6.62; Ru 0.00 5.70 -6.62; Ru 4.06 1.39 7.68; Ru 4.05 1.39 -7.68; Ru -4.06 1.39 7.68; Ru -4.06 1.39 -7.68; Ru 1.35 3.98 8.17; Ru -1.35 3.98 8.17; Ru 1.35 3.98 -8.17; Ru -1.35 3.98 -8.17; Ru 0.00 -0.36 9.26; Ru 0.00 -0.36 -9.26; Ru 2.70 -0.36 9.26; Ru -2.71 -0.36 9.26; Ru 2.70 -0.36 -9.26; Ru -2.71 -0.36 -9.26; Ru 0.00 2.22 9.78; Ru 0.00 2.22 -9.78; Ru 2.70 2.22 9.78; Ru -2.71 2.22 9.78; Ru 2.70 2.22 -9.78; Ru -2.71 2.22 -9.78; Ru 0.00 -4.12 9.77; Ru 0.00 -4.12 -9.78; Ru 0.00 5.97 9.26; Ru 0.00 5.97 -9.26; Ru 1.35 -2.12 10.74; Ru -1.35 -2.12 10.74; Ru 1.35 -2.12 -10.74; Ru -1.35 -2.12 -10.74; Ru 1.35 0.61 11.38; Ru -1.35 0.61 11.38; Ru 1.35 0.61 -11.39; Ru -1.35 0.61 -11.39; Ru 1.35 4.21 10.74; Ru -1.35 4.21 10.74; Ru 1.35 4.21 -10.74; Ru -1.35 4.21 -10.74; Ru 4.05 0.61 11.38; Ru 4.05 0.61 -11.39; Ru -4.06 0.61 11.38; Ru -4.06 0.61 -11.39; Ru 0.00 -1.24 12.69; Ru 0.00 2.50 12.69; Ru 2.70 -1.24 12.69; Ru -2.71 -1.24 12.69; Ru 2.70 2.50 12.69; Ru -2.71 2.50 12.69; Ru 0.00 -3.83 12.69; Ru 0.00 5.09 12.69"}, "run_times": ["relaxations with the learned potential PET-MAD, which propose the guest's sites, 3 runs (96 to 128 atoms): 113 to 200 s each on 16 vCPUs (AMD EPYC, Intel Xeon).", "r²SCAN relaxation, 13 runs (96 to 128 atoms): 79 to 628 s each on 8 vCPUs (AMD EPYC).", "r²SCAN single point, with a search for lower electronic states, in the DFT code, 2 runs (96 atoms): 659 to 1,020 s each on 8 vCPUs (AMD EPYC).", "PBEsol stresses of the perfect crystal, for its lattice, in the DFT code (2 atoms): 13 s on 16 vCPUs (AMD EPYC).", "PBEsol single point, with a search for lower electronic states, in the DFT code, 2 runs (96 atoms): 295 to 375 s each on 8 vCPUs (AMD EPYC).", "RPBE stresses of the perfect crystal, for its lattice, in the DFT code (2 atoms): 13 s on 16 vCPUs (AMD EPYC).", "RPBE single point, with a search for lower electronic states, in the DFT code, 2 runs (96 atoms): 255 to 399 s each on 8 vCPUs (AMD EPYC).", "r²SCAN single point, with a search for lower electronic states, in the DFT code (128 atoms): 493 s on 16 vCPUs (AMD EPYC).", "r²SCAN single point, with a search for lower electronic states, in the DFT code, 8 runs (128 atoms): 39 to 85 s each on one H200.", "r²SCAN single point, with a search for lower electronic states, in the DFT code, 2 runs (128 to 129 atoms): 41 to 74 s each on one H100.", "PBEsol single point, with a search for lower electronic states, in the DFT code (128 atoms): 20 s on one H100.", "PBEsol single point, with a search for lower electronic states, in the DFT code, 4 runs (128 to 129 atoms): 20 to 31 s each on one H200.", "RPBE single point, with a search for lower electronic states, in the DFT code, 5 runs (128 to 129 atoms): 20 to 31 s each on one H200.", "r²SCAN relaxation, 5 runs (128 to 129 atoms): 13 to 20 s each on one H200."]}